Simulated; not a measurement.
{"series": "In clusters on Ta(110)", "what_changes": "the number of atoms", "about": "These values are gathered from the members' own records, and the series may have further members that aren't given here. A pair of members is compared in the methods that have both. The methods disagree on it if two put it in opposite orders, each by more than any stated margin, and it's otherwise too close to tell if one is within that margin. Signs are counted likewise. A percentage is null where the mean size is within the margin. Agreement between methods doesn't show that they're right.", "quantities": [{"quantity": "binding of the last atom, against a lone adatom, in eV", "methods_and_checks": ["Slab DFT in our DFT code, on the lowest flat and heaped clusters that a search with learned potentials and DFT found. Each semilocal method relaxed those, and any hybrid's or VASP's values are single points. A positive binding is a gain. One that breaks or much stretches a bond of the slab counts as reacted, and is used only where no other was found, or where most clusters react. A cluster is heaped if an atom sits on top of others, or stands over 1.2 Å above one and clearly further from the slab, so an upright one counts. Any other is called flat, and can be tilted, puckered or even three-dimensional. Either may be a saddle. This method missed our own marks against measurements. In r²SCAN+rVV10, dimers' binding on metals had a median error of 47% (0.09 eV; always guessing the measured median gives 34%), too strong in 6 of 14, with the right sign in 10 of 11 changes over 0.1 eV. Lone atoms' binding, nearly all on metals, had a median error of 26% (0.53 eV; always guessing the measured median gives 15%), too strong in 21 of 26, with the right sign in 48 of 62 changes over 0.1 eV. Whether the flat cluster of six is the lower gave the observed wetting in 50 of 59 pairs, and wrongly said 'wets' in 9 and 'does not wet' in 0, while guessing that metals alone are wetted gets 50. No nitride, silica or passivated face was among these. The search can miss a form's lowest cluster, and the slab, its mesh or a sheet's cell can be too small. A search of twice the effort from another seed, on 25 random pairs whose surface mostly stays intact, ended over 0.1 eV lower for 8 of 129 structures and as much higher for 1 (by at most 1.2 eV, or 11% of that one's binding against free atoms). It found 6 forms that the first hadn't, and missed 3. With a denser mesh (and a metal one layer thicker) or a wider sheet, the binding per atom of 12 clusters of four against free atoms moved by at most 0.09 eV (2%). Heaped less flat moved by at most 0.11 eV (10% of its mean size), but for one case whose new search missed the lowest heap, by 2.0 eV."], "members": [{"member": "2 atoms", "r²SCAN+rVV10": 0.17, "RPBE": 0.12, "PBEsol": 0.24}, {"member": "3 atoms", "r²SCAN+rVV10": 0.35, "RPBE": 0.24, "PBEsol": 0.42}, {"member": "4 atoms", "r²SCAN+rVV10": 0.34, "RPBE": 0.17, "PBEsol": 0.39}, {"member": "5 atoms", "r²SCAN+rVV10": 0.37, "RPBE": 0.28, "PBEsol": 0.42}, {"member": "6 atoms", "note": "Its own record lists doubts.", "r²SCAN+rVV10": 0.4, "RPBE": 0.24, "PBEsol": 0.44}], "agreement": {"margin": 0.05, "all methods": {"on_each_member's_sign": {"agree": 5, "disagree": 0}, "on_each_pair's_order": {"agree": 3, "disagree": 0, "too_close_to_tell": 7}}, "RPBE against r²SCAN+rVV10": {"on_each_member's_sign": {"agree": 5, "disagree": 0}, "on_each_pair's_order": {"agree": 4, "disagree": 0, "too_close_to_tell": 6}, "mean_difference": -0.116, "mean_absolute_difference_as_percent_of_the_mean_size": 35.6, "mean_absolute_difference_in_changes_between_members_as_percent_of_their_mean_size": 63.3}, "PBEsol against r²SCAN+rVV10": {"on_each_member's_sign": {"agree": 5, "disagree": 0}, "on_each_pair's_order": {"agree": 4, "disagree": 0, "too_close_to_tell": 6}, "mean_difference": 0.056, "mean_absolute_difference_as_percent_of_the_mean_size": 17.2, "mean_absolute_difference_in_changes_between_members_as_percent_of_their_mean_size": 16.3}}}, {"quantity": "heaped less flat, for the whole cluster (positive if flat is lower), in eV", "methods_and_checks": ["Slab DFT in our DFT code, on the lowest flat and heaped clusters that a search with learned potentials and DFT found. Each semilocal method relaxed those, and any hybrid's or VASP's values are single points. A positive binding is a gain. One that breaks or much stretches a bond of the slab counts as reacted, and is used only where no other was found, or where most clusters react. A cluster is heaped if an atom sits on top of others, or stands over 1.2 Å above one and clearly further from the slab, so an upright one counts. Any other is called flat, and can be tilted, puckered or even three-dimensional. Either may be a saddle. This method missed our own marks against measurements. In r²SCAN+rVV10, dimers' binding on metals had a median error of 47% (0.09 eV; always guessing the measured median gives 34%), too strong in 6 of 14, with the right sign in 10 of 11 changes over 0.1 eV. Lone atoms' binding, nearly all on metals, had a median error of 26% (0.53 eV; always guessing the measured median gives 15%), too strong in 21 of 26, with the right sign in 48 of 62 changes over 0.1 eV. Whether the flat cluster of six is the lower gave the observed wetting in 50 of 59 pairs, and wrongly said 'wets' in 9 and 'does not wet' in 0, while guessing that metals alone are wetted gets 50. No nitride, silica or passivated face was among these. The search can miss a form's lowest cluster, and the slab, its mesh or a sheet's cell can be too small. A search of twice the effort from another seed, on 25 random pairs whose surface mostly stays intact, ended over 0.1 eV lower for 8 of 129 structures and as much higher for 1 (by at most 1.2 eV, or 11% of that one's binding against free atoms). It found 6 forms that the first hadn't, and missed 3. With a denser mesh (and a metal one layer thicker) or a wider sheet, the binding per atom of 12 clusters of four against free atoms moved by at most 0.09 eV (2%). Heaped less flat moved by at most 0.11 eV (10% of its mean size), but for one case whose new search missed the lowest heap, by 2.0 eV."], "members": [{"member": "3 atoms", "r²SCAN+rVV10": 1.05, "RPBE": 0.67, "PBEsol": 1.08}, {"member": "4 atoms", "r²SCAN+rVV10": 0.7, "RPBE": 0.43, "PBEsol": 0.73}, {"member": "5 atoms", "r²SCAN+rVV10": 0.73, "RPBE": 0.5, "PBEsol": 0.69}, {"member": "6 atoms", "note": "Its own record lists doubts.", "r²SCAN+rVV10": 0.88, "RPBE": 0.6, "PBEsol": 0.87}], "agreement": {"margin": 0.05, "all methods": {"on_each_member's_sign": {"agree": 4, "disagree": 0}, "on_each_pair's_order": {"agree": 5, "disagree": 0, "too_close_to_tell": 1}}, "RPBE against r²SCAN+rVV10": {"on_each_member's_sign": {"agree": 4, "disagree": 0}, "on_each_pair's_order": {"agree": 5, "disagree": 0, "too_close_to_tell": 1}, "mean_difference": -0.29, "mean_absolute_difference_as_percent_of_the_mean_size": 34.5, "mean_absolute_difference_in_changes_between_members_as_percent_of_their_mean_size": 38.3}, "PBEsol against r²SCAN+rVV10": {"on_each_member's_sign": {"agree": 4, "disagree": 0}, "on_each_pair's_order": {"agree": 5, "disagree": 0, "too_close_to_tell": 1}, "mean_difference": 0.0025, "mean_absolute_difference_as_percent_of_the_mean_size": 3.3, "mean_absolute_difference_in_changes_between_members_as_percent_of_their_mean_size": 20.8}}}]}